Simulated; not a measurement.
{"formula": "HfZr3Mo8", "space_group": "R3m", "property": "plasma frequency and Fermi velocity", "method": {"name": "r²SCAN", "program": "The DFT code and BoltzTraP2 26.3.1", "known_error": "In our tests on 28 metals, its plasma frequencies missed the measured ones by 13% in the median and were mostly too high, most of all in the magnets Fe and FeSn, at 1.7 and 2.6 times the measured."}, "notes": ["BoltzTraP2 interpolated the bands from 663 irreducible k-points. The sums over the Fermi surface are at 300 K, without spin–orbit coupling. The plasma frequency is Drude's, unscreened. All electrons are taken to have one mean free path λ, which isn't calculated. Correlations that make electrons heavier are left out."], "structure": {"cell": {"a": 5.362, "c": 26.289}, "sites": [["Hf", "3a", 0, 0, 0], ["Zr", "3a", 0, 0, 0.1247], ["Zr", "3a", 0, 0, 0.4999], ["Zr", "3a", 0, 0, 0.6252], ["Mo", "3a", 0, 0, 0.3124], ["Mo", "3a", 0, 0, 0.8125], ["Mo", "9b", 0.1665, 0.8335, 0.8961], ["Mo", "9b", 0.1668, 0.8332, 0.3955]], "relaxed_in": "r²SCAN", "starting_structure": "a guess, made by putting other elements into another crystal's structure, and relaxing or resizing it with learned potentials"}, "values": {"plasma_frequency_eV": 4.9, "rms_fermi_velocity_1e5_m_per_s": 5.83, "resistivity_times_mean_free_path_1e-16_ohm_m2": 12.7, "lowest_plasma_frequency_eV": 4.63, "highest_plasma_frequency_eV": 5.03, "resistivity_times_mean_free_path_along_best_axis_1e-16_ohm_m2": 12.1, "resistivity_times_mean_free_path_along_worst_axis_1e-16_ohm_m2": 14.1}, "ground_state": {"method": "r²SCAN", "program": "dft", "energy_above_hull_meV_per_atom": 0, "magnetic_order": "none"}, "notes_on_the_results": {"notes": ["The plasma frequency is 5.03 eV in the ab plane and 4.63 along c, with a root mean square of 4.90. On their own k-mesh, these sums have 0.49 states per eV and atom at the Fermi level.", "The resistivity times λ is 12.1 × 10⁻¹⁶ Ω m² in the ab plane and 14.1 along c, with a harmonic mean of 12.7."]}, "run_times": {"this_property": ["r²SCAN single point with band energies (12 atoms, 242 k-points, bands at 48 k-points): 50 s on 4 vCPUs (AMD EPYC).", "r²SCAN single point with band energies, 6 runs (12 atoms, 242 k-points): from 14 s (bands at 98 k-points) to 80 s (bands at 663 k-points) on 16 vCPUs (AMD EPYC), summing to 4.1 min.", "BoltzTraP2, band interpolation and Boltzmann transport, 4 runs (12 atoms, 10 bands): from 6 s (48 irreducible k-points) to 10 s (663 irreducible k-points) on 4 vCPUs (AMD EPYC), summing to 30 s.", "Together these used 71 vCPU-minutes."]}}